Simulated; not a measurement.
{"formula": "Y7Rh20B14", "space_group": "Fmmm", "property": "orbital make-up of the electronic states", "method": {"name": "r²SCAN, with Löwdin's projections of the states", "program": "our DFT code", "known_error": "In our tests on 61 crystals, our DFT code and VASP agreed within 0.05 eV on a centre and 1 point on a share nine times in ten, but another choice of orbitals often changes a share by 10 to 60% of itself, and typically moves a centre by 0.1 eV, or by 0.3 for an early metal's d and 0.7 for a metal's p."}, "notes": ["Our DFT code projects the states on free atoms' orbitals, made orthogonal by Löwdin's method, and our own script averages over energy, so counts and shares are approximate.", "A shell's centre is the mean energy of the middle 80% of its filled states, over all its element's atoms, and its marks are the means around their 10% and 90% points. Its count includes its share of the bonds, so a formally empty shell has one too.", "Energies are from the Fermi level, and states are counted down to −12 eV, or −17 for Y 4d and B 2p. A shell may have gaps between its marks, so its centre is a mean and needn't be a level. Weight in a distant band can pull a mark far out, and the centre too.", "Densities of states are of both spins, and are converged to about 5%, except beside narrow peaks and in dips. Those at the Fermi level are averaged over about 0.1 eV, so beside a steep edge they take in its tail.", "The rest of the states lies in shells that aren't named, such as most elements' outer s, or in no orbital, as between the atoms. Most metals' empty p shells aren't projected on, so their neighbours' counts and shares take in part of that weight.", "The d shell of Y is wide enough to take in part of the neighbours' states, so its weight in the filled states and at the Fermi level can be too high."], "values": {"filled_shells": {"Y 4d": {"electrons_per_atom": 1.9, "centre_eV": -3.02, "lower_mark_eV": -6.9, "upper_mark_eV": -0.5}, "Rh 4d": {"electrons_per_atom": 8.2, "centre_eV": -3.48, "lower_mark_eV": -6.3, "upper_mark_eV": -1.4}, "B 2p": {"electrons_per_atom": 2.4, "centre_eV": -4.39, "lower_mark_eV": -6.6, "upper_mark_eV": -1.3}}, "states_at_the_fermi_level_per_eV_per_atom": 0.35, "mean_states_per_eV_per_atom_in_ranges_from_the_fermi_level": {"−1.5 to 0 eV": 0.4, "−0.3 to 0 eV": 0.33, "0 to 0.3 eV": 0.34, "0 to 1.5 eV": 0.45}, "shares_at_the_fermi_level_percent": {"Rh 4d": 52, "B 2p": 20, "Y 4d": 18, "the rest": 11}, "states_at_the_fermi_level_per_eV_per_atom_of_its_element": {"Y 4d": 0.37, "Rh 4d": 0.38, "B 2p": 0.2}}, "structure": {"cell": {"a": 5.415, "b": 9.406, "c": 42.416}, "sites": [["Y", "4a", 0, 0, 0], ["Y", "8i", 0, 0, 0.0731], ["Y", "8i", 0, 0, 0.1461], ["Y", "8i", 0, 0, 0.2201], ["Rh", "8f", 0.25, 0.25, 0.25], ["Rh", "8i", 0, 0, 0.3188], ["Rh", "8i", 0, 0, 0.3902], ["Rh", "8i", 0, 0, 0.4632], ["Rh", "16j", 0.25, 0.25, 0.0367], ["Rh", "16j", 0.25, 0.25, 0.1099], ["Rh", "16j", 0.25, 0.25, 0.1824], ["B", "8h", 0, 0.3333, 0], ["B", "16m", 0, 0.1543, 0.2821], ["B", "16m", 0, 0.1669, 0.4269], ["B", "16m", 0, 0.1692, 0.3543]], "relaxed_in": "r²SCAN", "starting_structure": "a guess, made by putting other elements into another crystal's structure, and relaxing or resizing it with learned potentials"}, "ground_state": {"method": "r²SCAN", "program": "our DFT code", "energy_above_hull_meV_per_atom": 4, "magnetic_order": "none"}, "notes_on_the_results": {"notes": ["Within 1.5 eV of the Fermi level the density of states, per eV and atom and averaged over about 0.1 eV, is highest (0.88) at the lower end of that range. Within 1.5 eV of the Fermi level it is lowest (0.24) at −0.75 eV."]}, "run_times": {"this_property": ["Our DFT code, r²SCAN single point with density of states (41 atoms, 8×8×8 k-mesh, 14×14×14 k-mesh for the density of states): 16 min on 16 vCPUs (Intel Xeon)."]}}